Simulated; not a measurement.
{"material": "R3m BaTiO₃(11-20) on R-3m SmSI(0001)", "family": "junctions of semiconductors and insulators", "design": {"substrate": "SmSI", "film": "BaTiO3 R3m", "fit": 1}, "method": "One abrupt interface between two stoichiometric slabs in vacuum, at 0 K, with the film strained to the substrate. Indices are on the axes of each space group's standard setting. Each crystal was relaxed beforehand in r²SCAN+rVV10 in VASP. The learned potential PET-MAD ranked its faces and endings, and with D3 chose the arrangement, and but for magnetic metals and some other magnets set the film's thinning and inner displacements and each slab's far face, which DFT holds as they are. r²SCAN+rVV10 in our DFT code (PAW, 480 eV, dipole correction) relaxed up to 6 Å on each side of the interface, and the same atoms of each slab alone, for up to three pairs of endings. The values are those of the pair with the highest work of separation less the cost of its two cuts, which is the potential's less what the bare slabs gain in DFT. Band edges are those of the unstrained bulk crystals in HSE06, plus any spin–orbit shift from r²SCAN in VASP, lined up by the atoms' potentials in each slab's middle, and followed to the interface along any field there.", "check_against_measurements": {"summary": "The valence offsets were compared with published measurements on 103 pairs, whatever face was measured, and the conduction offsets on 40, many of them derived from measured gaps. They were 0.91 and 0.93 eV off (root mean square). Half of the valence offsets were within 0.38 eV, but 19 missed by over 1 eV, and the worst by 3.9 eV. Sorted afterwards, those with a face that is said to be made neutral by a partly filled plane, or with a warning of a field, did no better than predicting no change, and those with a gap of over 6 eV were about 1.2 eV off. The work and the dipole are unchecked. About a fifth of the library was added after this comparison: most of its magnets, ordered alloys and semimetals, every crystal of over 24 atoms, and those with Pr, Nd or a noble gas.", "properties": {"valence offset": {"bar": "missed, with a mean error in a change of 0.92 eV, against a bar of 0.35 and 1.76 for predicting no change", "least_change_taken_as_resolved": "0.95 eV"}, "conduction offset": {"bar": "missed, with a mean error in a change of 0.70 eV, against a bar of 0.35 and 1.42 for predicting no change", "least_change_taken_as_resolved": "0.95 eV"}}}, "known_limit": "Where our DFT code holds a lanthanide's 4f shell in the core, it uses pslibrary's PAW files with an added f projector. That projector was set by agreement with VASP, so a repeat in VASP isn't wholly independent.", "warnings": ["The 4f electrons of Sm are held in the core, as for a trivalent atom, by pslibrary's PAW files with an added f projector that was set by agreement with VASP.", "Nothing tests how far the two crystals would react in time, or whether this interface could be grown. Other faces, endings or oxygen contents can give very different values."], "caution": "Some of these results are doubtful; see the notes after them.", "substrate": {"formula": "SmSI", "space_group": "R-3m", "lattice_lengths_A": [4.557, 4.557, 32.732], "face": "(0001)", "cells_in_the_ending": 1, "outer_planes_before_relaxing": "I, Sm at 2.0 Å, S at 2.8 Å", "on_the_relaxed_bare_face": "each element's outermost atom lies at a depth of 0.0 Å for I, 2.0 Å for Sm and 2.8 Å for S", "hse06_gap_eV": 3.18, "r2scan_rvv10_gap_without_spin_orbit_coupling_eV": 2.68, "spin_orbit_coupling_included": true, "bare_ionisation_energy_eV": 6.58, "bare_electron_affinity_eV": 3.41}, "film": {"formula": "BaTiO3", "space_group": "R3m", "lattice_lengths_A": [5.654, 5.654, 6.944], "face": "(11-20)", "cells_in_the_ending": 1, "outer_planes_before_relaxing": "O, BaTiO at 1.4 Å, O₂ at 2.8 Å (the cut goes through a plane of O₂, and leaves it partly filled, with O)", "on_the_relaxed_bare_face": "each element's outermost atom lies at a depth of 0.0 Å for O, 1.1 Å for Ba and 1.2 Å for Ti", "note": "The lattice lengths are the unstrained crystal's, and the bare levels the strained film's.", "hse06_gap_eV": 3.67, "r2scan_rvv10_gap_without_spin_orbit_coupling_eV": 2.6, "spin_orbit_coupling_included": true, "bare_ionisation_energy_eV": 7.09, "bare_electron_affinity_eV": 3.42}, "fit": "4 cells of BaTiO₃(11-20) on 5 of SmSI(0001), with [1-10-1] along [10-10], in 89.9 Å² and 200 atoms; the film is strained by +0.6% and −1.4% in the plane and +1.0% along its normal", "values": {"valence_offset_eV": -0.34, "conduction_offset_eV": 0.15, "work_of_separation_J_per_m2": 0.27, "shortest_distance_across_A": 3.3, "interface_dipole_eV": 0.16, "alignment": "between types I and II, as the two conduction edges are nearly level"}, "standard_errors": {}, "definitions": {"valence_offset_eV": "The film's valence edge less the substrate's.", "conduction_offset_eV": "The film's conduction edge less the substrate's.", "work_of_separation_J_per_m2": "The energy to part the interface into two relaxed slabs, with the film still strained.", "shortest_distance_across_A": "The shortest distance between an atom of the substrate and one of the film.", "interface_dipole_eV": "How far joining raises the film's levels against the substrate's, from where a common vacuum level puts them."}, "search": ["the learned potential PET-MAD, with D3's dispersion, relaxed 32 placings, and has a work of separation of 0.32 J/m² for this one", "SmSI ends, before relaxing and in one cell of its face, in I, Sm at 2.0 Å, S at 2.8 Å", "BaTiO₃ ends, before relaxing and in one cell of its face, in O, BaTiO at 1.4 Å, O₂ at 2.8 Å (the cut goes through a plane of O₂, and leaves it partly filled, with O)", "the potential has no spin, and was given Y in place of Sm"], "other_endings": [], "bonding": "shortest distance across 3.30 Å (O–I, the film's atom first); contacts within 1.17 times their covalent radii and 0.7 Å of both atoms' shortest: Ba–I 3.3 per nm² at 3.64–3.80 Å", "structure": {"cell_A": [[0.0, 7.892, 0.0], [-11.392, -3.946, 0.0], [0.0, 0.0, 53.76]], "symbols": "I Sm S S Sm I I Sm S S Sm I I Sm S S Sm I I Sm S S Sm I I Sm S S Sm I I Sm S S Sm I I Sm S S Sm I I Sm S S Sm I I Sm S S Sm I I Sm S S Sm I O Ba Ti O O O Ba Ti O O O Ba Ti O O O Ba Ti O O O Ba Ti O O O Ba Ti O O O Ba Ti O O O Ba Ti O O O Ba Ti O O O Ba Ti O O O Ba Ti O O O Ba Ti O O O Ba Ti O O O Ba Ti O O O Ba Ti O O O Ba Ti O O O Ba Ti O O O Ba Ti O O O Ba Ti O O O Ba Ti O O O Ba Ti O O O Ba Ti O O O Ba Ti O O O Ba Ti O O O Ba Ti O O O Ba Ti O O O Ba Ti O O O Ba Ti O O", "substrate_atoms": 60, "positions_from_the_learned_potential_A": [[-6.84, 3.95, 6.8], [-9.11, 2.63, 8.74], [-6.83, 1.32, 9.46], [-9.11, 2.63, 11.47], [-6.84, 1.32, 12.23], [-9.11, 0.0, 14.23], [-9.11, 2.63, 17.55], [-6.84, 1.32, 19.55], [-9.11, 0.0, 20.31], [-6.83, 1.31, 22.34], [-6.85, 3.95, 23.02], [-9.16, 2.62, 24.92], [-2.28, 3.95, 6.8], [-4.56, 2.63, 8.74], [-2.28, 1.32, 9.46], [-4.56, 2.63, 11.47], [-2.28, 1.32, 12.23], [-4.56, 0.0, 14.23], [-4.56, 2.63, 17.55], [-2.28, 1.32, 19.55], [-4.56, 0.0, 20.31], [-2.28, 1.34, 22.35], [-2.29, 3.97, 23.02], [-4.61, 2.63, 24.96], [-4.56, 0.0, 6.8], [-6.84, -1.32, 8.74], [-4.56, 5.26, 9.46], [-6.84, -1.32, 11.47], [-4.56, 5.26, 12.23], [-6.84, 3.95, 14.23], [-6.84, -1.32, 17.55], [-4.56, 5.26, 19.55], [-6.84, 3.95, 20.31], [-4.57, 5.25, 22.32], [-4.55, -0.01, 23.02], [-6.75, -1.33, 25.03], [-9.11, 0.0, 6.8], [-0.0, 2.63, 8.74], [-9.11, -2.63, 9.46], [-0.0, 2.63, 11.47], [-9.11, -2.63, 12.23], [-11.39, -3.95, 14.23], [-0.0, 2.63, 17.55], [-9.11, -2.63, 19.55], [-11.39, -3.95, 20.31], [-9.12, -2.61, 22.35], [-9.1, 0.01, 23.03], [-11.39, -1.31, 25.04], [-0.0, 0.0, 6.8], [-2.28, 6.58, 8.74], [-11.39, 1.32, 9.46], [-2.28, 6.58, 11.47], [-0.0, 5.26, 12.23], [-2.28, 3.95, 14.23], [-2.28, 6.58, 17.55], [-0.0, 5.26, 19.55], [-2.28, 3.95, 20.31], [-11.39, 1.3, 22.32], [-0.01, 7.88, 23.01], [-2.26, 6.56, 24.92], [-8.52, 4.61, 46.96], [-9.94, 2.63, 45.91], [-7.31, 4.61, 45.72], [-6.91, 2.64, 45.8], [-8.43, 4.61, 44.3], [-5.51, 4.61, 44.42], [-7.09, 2.62, 42.91], [-4.34, 4.56, 42.97], [-9.87, 2.66, 42.96], [-5.58, 4.62, 41.55], [-8.42, 4.62, 41.49], [-9.95, 2.6, 40.09], [-7.19, 4.53, 40.1], [-7.01, 2.66, 40.1], [-8.42, 4.62, 38.7], [-5.58, 4.62, 38.64], [-7.11, 2.6, 37.24], [-4.34, 4.53, 37.24], [-9.85, 2.66, 37.24], [-5.58, 4.62, 35.84], [-8.42, 4.62, 35.78], [-9.95, 2.6, 34.38], [-7.19, 4.53, 34.39], [-7.01, 2.66, 34.39], [-8.44, 4.6, 33.02], [-5.6, 4.61, 32.9], [-7.1, 2.61, 31.57], [-4.36, 4.56, 31.5], [-9.88, 2.64, 31.53], [-5.52, 4.61, 30.06], [-8.44, 4.59, 30.2], [-9.94, 2.62, 28.57], [-7.33, 4.6, 28.77], [-6.95, 2.62, 28.69], [-8.54, 4.62, 27.53], [-2.82, 0.66, 46.96], [-4.24, -1.32, 45.91], [-1.61, 0.66, 45.72], [-1.22, 6.58, 45.8], [-2.74, 0.67, 44.3], [-11.21, -3.28, 44.42], [-1.39, 6.56, 42.91], [-10.04, -3.33, 42.97], [-4.18, -1.29, 42.96], [-11.27, -3.27, 41.55], [-2.73, 0.67, 41.49], [-4.26, -1.34, 40.09], [-1.5, 0.59, 40.1], [-1.31, 6.61, 40.1], [-2.73, 0.67, 38.7], [-11.27, -3.27, 38.64], [-1.41, 6.55, 37.24], [-10.04, -3.36, 37.24], [-4.16, -1.28, 37.24], [-11.27, -3.27, 35.84], [-2.73, 0.67, 35.78], [-4.26, -1.34, 34.38], [-1.5, 0.59, 34.39], [-1.31, 6.61, 34.39], [-2.74, 0.66, 33.02], [-11.3, -3.28, 32.91], [-1.4, 6.56, 31.57], [-10.06, -3.32, 31.5], [-4.19, -1.3, 31.53], [-11.22, -3.3, 30.06], [-2.74, 0.64, 30.2], [-4.28, -1.33, 28.48], [-1.64, 0.66, 28.77], [-1.23, 6.57, 28.67], [-2.85, 0.66, 27.53], [-8.52, 0.66, 46.96], [-9.94, -1.32, 45.91], [-7.31, 0.66, 45.72], [-6.91, -1.31, 45.8], [-8.43, 0.67, 44.3], [-5.51, 0.66, 44.42], [-7.09, -1.33, 42.91], [-4.34, 0.62, 42.97], [-9.87, -1.29, 42.96], [-5.58, 0.67, 41.55], [-8.42, 0.67, 41.49], [-9.95, -1.34, 40.09], [-7.19, 0.59, 40.1], [-7.01, -1.28, 40.1], [-8.42, 0.67, 38.7], [-5.58, 0.67, 38.64], [-7.11, -1.34, 37.24], [-4.34, 0.59, 37.24], [-9.85, -1.28, 37.24], [-5.58, 0.67, 35.84], [-8.42, 0.67, 35.78], [-9.95, -1.34, 34.38], [-7.19, 0.59, 34.39], [-7.01, -1.28, 34.39], [-8.43, 0.66, 33.02], [-5.6, 0.66, 32.9], [-7.1, -1.34, 31.57], [-4.36, 0.59, 31.5], [-9.88, -1.31, 31.53], [-5.52, 0.64, 30.06], [-8.44, 0.66, 30.2], [-9.97, -1.32, 28.52], [-7.33, 0.65, 28.77], [-6.94, -1.32, 28.71], [-8.53, 0.63, 27.53], [-2.82, 4.61, 46.96], [-4.24, 2.63, 45.91], [-1.61, 4.61, 45.72], [-1.22, 2.64, 45.8], [-2.74, 4.61, 44.3], [-11.21, 0.66, 44.42], [-1.39, 2.62, 42.91], [-10.04, 0.62, 42.97], [-4.18, 2.66, 42.96], [-11.27, 0.67, 41.55], [-2.73, 4.62, 41.49], [-4.26, 2.6, 40.09], [-1.5, 4.53, 40.1], [-1.31, 2.66, 40.1], [-2.73, 4.62, 38.7], [-11.27, 0.67, 38.64], [-1.41, 2.6, 37.24], [-10.04, 0.59, 37.24], [-4.16, 2.66, 37.24], [-11.27, 0.67, 35.84], [-2.73, 4.62, 35.78], [-4.26, 2.6, 34.38], [-1.5, 4.53, 34.39], [-1.31, 2.66, 34.39], [-2.74, 4.6, 33.02], [-11.3, 0.66, 32.91], [-1.41, 2.61, 31.57], [-10.06, 0.62, 31.5], [-4.18, 2.65, 31.52], [-11.22, 0.65, 30.06], [-2.74, 4.62, 30.2], [-4.26, 2.62, 28.58], [-1.63, 4.6, 28.77], [-1.25, 2.62, 28.71], [-2.85, 4.58, 27.53]], "relaxed_positions_A": [[-6.84, 3.95, 6.8], [-9.11, 2.63, 8.74], [-6.83, 1.32, 9.46], [-9.11, 2.63, 11.47], [-6.84, 1.32, 12.23], [-9.11, 0.0, 14.23], [-9.11, 2.63, 17.55], [-6.84, 1.32, 19.55], [-9.11, 0.0, 20.31], [-6.83, 1.31, 22.37], [-6.85, 3.95, 23.12], [-9.14, 2.62, 25.05], [-2.28, 3.95, 6.8], [-4.56, 2.63, 8.74], [-2.28, 1.32, 9.46], [-4.56, 2.63, 11.47], [-2.28, 1.32, 12.23], [-4.56, 0.0, 14.23], [-4.56, 2.63, 17.55], [-2.28, 1.32, 19.55], [-4.56, 0.0, 20.31], [-2.28, 1.34, 22.38], [-2.28, 3.97, 23.13], [-4.61, 2.63, 25.1], [-4.56, 0.0, 6.8], [-6.84, -1.32, 8.74], [-4.56, 5.26, 9.46], [-6.84, -1.32, 11.47], [-4.56, 5.26, 12.23], [-6.84, 3.95, 14.23], [-6.84, -1.32, 17.55], [-4.56, 5.26, 19.55], [-6.84, 3.95, 20.31], [-4.56, 5.25, 22.36], [-4.54, -0.02, 23.12], [-6.77, -1.33, 25.14], [-9.11, 0.0, 6.8], [-0.0, 2.63, 8.74], [-9.11, -2.63, 9.46], [0.0, 2.63, 11.47], [-9.11, -2.63, 12.23], [-11.39, -3.95, 14.23], [0.0, 2.63, 17.55], [-9.11, -2.63, 19.55], [-11.39, -3.95, 20.31], [-9.13, -2.62, 22.38], [-9.1, 0.0, 23.13], [-11.39, -1.32, 25.18], [-0.0, 0.0, 6.8], [-2.28, 6.58, 8.74], [-11.39, 1.32, 9.46], [-2.28, 6.58, 11.47], [0.0, 5.26, 12.23], [-2.28, 3.95, 14.23], [-2.28, 6.58, 17.55], [0.0, 5.26, 19.55], [-2.28, 3.95, 20.31], [-11.38, 1.29, 22.36], [-0.01, 7.87, 23.11], [-2.25, 6.57, 25.06], [-8.53, 4.61, 47.05], [-9.95, 2.63, 46.0], [-7.32, 4.6, 45.81], [-6.93, 2.64, 45.89], [-8.45, 4.61, 44.39], [-5.52, 4.61, 44.51], [-7.1, 2.62, 43.0], [-4.36, 4.56, 43.06], [-9.88, 2.65, 43.05], [-5.59, 4.62, 41.64], [-8.44, 4.62, 41.59], [-9.97, 2.6, 40.19], [-7.2, 4.53, 40.19], [-7.02, 2.66, 40.19], [-8.44, 4.62, 38.79], [-5.59, 4.62, 38.73], [-7.12, 2.6, 37.33], [-4.36, 4.53, 37.33], [-9.87, 2.66, 37.33], [-5.59, 4.62, 35.94], [-8.44, 4.62, 35.88], [-9.97, 2.6, 34.48], [-7.2, 4.53, 34.48], [-7.02, 2.66, 34.48], [-8.45, 4.6, 33.1], [-5.61, 4.6, 33.0], [-7.1, 2.61, 31.66], [-4.35, 4.57, 31.61], [-9.88, 2.64, 31.62], [-5.52, 4.6, 30.16], [-8.44, 4.59, 30.28], [-9.95, 2.62, 28.7], [-7.32, 4.59, 28.86], [-6.94, 2.62, 28.78], [-8.54, 4.62, 27.63], [-2.83, 0.66, 47.05], [-4.25, -1.32, 46.0], [-1.63, 0.66, 45.81], [-1.23, 6.58, 45.89], [-2.75, 0.66, 44.39], [-11.22, -3.28, 44.51], [-1.4, 6.56, 43.0], [-10.05, -3.33, 43.06], [-4.19, -1.29, 43.05], [-11.28, -3.28, 41.64], [-2.74, 0.67, 41.59], [-4.27, -1.35, 40.19], [-1.51, 0.59, 40.19], [-1.32, 6.61, 40.19], [-2.74, 0.67, 38.79], [-11.28, -3.27, 38.73], [-1.42, 6.55, 37.33], [-10.05, -3.36, 37.33], [-4.17, -1.29, 37.33], [-11.28, -3.28, 35.94], [-2.74, 0.67, 35.88], [-4.27, -1.35, 34.48], [-1.51, 0.59, 34.48], [-1.32, 6.61, 34.48], [-2.76, 0.66, 33.1], [-11.31, -3.29, 33.0], [-1.4, 6.56, 31.65], [-10.05, -3.33, 31.61], [-4.19, -1.31, 31.62], [-11.22, -3.3, 30.16], [-2.74, 0.64, 30.28], [-4.25, -1.33, 28.66], [-1.63, 0.65, 28.86], [-1.24, 6.57, 28.76], [-2.85, 0.67, 27.63], [-8.53, 0.66, 47.05], [-9.95, -1.32, 46.0], [-7.32, 0.66, 45.81], [-6.93, -1.31, 45.89], [-8.45, 0.66, 44.39], [-5.52, 0.66, 44.51], [-7.1, -1.33, 43.0], [-4.36, 0.61, 43.06], [-9.88, -1.29, 43.05], [-5.59, 0.67, 41.64], [-8.44, 0.67, 41.59], [-9.97, -1.35, 40.19], [-7.2, 0.59, 40.19], [-7.02, -1.29, 40.19], [-8.44, 0.67, 38.79], [-5.59, 0.67, 38.73], [-7.12, -1.35, 37.33], [-4.36, 0.59, 37.33], [-9.87, -1.29, 37.33], [-5.59, 0.67, 35.94], [-8.44, 0.67, 35.88], [-9.97, -1.35, 34.48], [-7.2, 0.59, 34.48], [-7.02, -1.29, 34.48], [-8.45, 0.66, 33.1], [-5.61, 0.66, 33.0], [-7.1, -1.33, 31.65], [-4.35, 0.61, 31.61], [-9.89, -1.31, 31.61], [-5.52, 0.65, 30.16], [-8.44, 0.66, 30.28], [-9.95, -1.33, 28.69], [-7.32, 0.64, 28.86], [-6.93, -1.32, 28.8], [-8.54, 0.62, 27.63], [-2.83, 4.61, 47.05], [-4.25, 2.63, 46.0], [-1.63, 4.6, 45.81], [-1.23, 2.64, 45.89], [-2.75, 4.61, 44.39], [-11.22, 0.66, 44.51], [-1.4, 2.62, 43.0], [-10.05, 0.61, 43.06], [-4.19, 2.65, 43.05], [-11.28, 0.67, 41.64], [-2.74, 4.62, 41.59], [-4.27, 2.6, 40.19], [-1.51, 4.53, 40.19], [-1.32, 2.66, 40.19], [-2.74, 4.62, 38.79], [-11.28, 0.67, 38.73], [-1.42, 2.6, 37.33], [-10.05, 0.59, 37.33], [-4.17, 2.66, 37.33], [-11.28, 0.67, 35.94], [-2.74, 4.62, 35.88], [-4.27, 2.6, 34.48], [-1.51, 4.53, 34.48], [-1.32, 2.66, 34.48], [-2.76, 4.6, 33.1], [-11.31, 0.66, 33.0], [-1.4, 2.61, 31.65], [-10.05, 0.62, 31.61], [-4.19, 2.64, 31.61], [-11.22, 0.66, 30.16], [-2.74, 4.61, 30.28], [-4.25, 2.62, 28.72], [-1.62, 4.59, 28.86], [-1.24, 2.62, 28.81], [-2.85, 4.57, 27.63]], "largest_force_eV_per_A": 0.058}, "notes_on_the_results": {"warnings": ["BaTiO₃'s bare levels, and so the dipole, are those of its partly filled plane, and may be far from a real surface's. So may the line-up, where the crystals hardly bond."]}, "run_times": ["structure search with the learned potential PET-MAD and D3 (200 atoms): 508 s on 16 vCPUs (AMD EPYC).", "r²SCAN+rVV10 potentials and edges of a bulk crystal in our DFT code, 2 runs (5 to 6 atoms): 8 s each on 16 vCPUs (AMD EPYC, Intel Xeon).", "HSE06 band edges of a bulk crystal in our DFT code (6 atoms): 45 s on 16 vCPUs (AMD EPYC).", "HSE06 band edges of a bulk crystal in our DFT code (5 atoms): 6 s on 16 vCPUs (AMD EPYC).", "r²SCAN+rVV10 relaxation of a slab in our DFT code, 3 runs (60 to 200 atoms): 63 to 1,111 s each on 16 vCPUs (AMD EPYC, Intel Xeon).", "r²SCAN+rVV10 single point of a slab in our DFT code, 3 runs (60 to 200 atoms): 29 to 300 s each on 16 vCPUs (AMD EPYC, Intel Xeon)."]}